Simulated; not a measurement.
{"material": "P-42₁m BaSe₃(001) on Fd-3m Y₂Ti₂O₇(100)", "family": "junctions of semiconductors and insulators", "design": {"substrate": "Y2Ti2O7", "film": "BaSe3", "fit": 1}, "method": "One abrupt interface between two stoichiometric slabs in vacuum, at 0 K, with the film strained to the substrate. Indices are on the axes of each space group's standard setting. Each crystal was relaxed beforehand in r²SCAN+rVV10 in VASP. The learned potential PET-MAD ranked its faces and endings, and with D3 chose the arrangement, and but for magnetic metals and some other magnets set the film's thinning and inner displacements and each slab's far face, which DFT holds as they are. r²SCAN+rVV10 in our DFT code (PAW, 480 eV, dipole correction) relaxed up to 6 Å on each side of the interface, and the same atoms of each slab alone, for up to three pairs of endings. The values are those of the pair with the highest work of separation less the cost of its two cuts, which is the potential's less what the bare slabs gain in DFT. Band edges are those of the unstrained bulk crystals in HSE06, plus any spin–orbit shift from r²SCAN in VASP, lined up by the atoms' potentials in each slab's middle, and followed to the interface along any field there.", "check_against_measurements": {"summary": "The valence offsets were compared with published measurements on 103 pairs, whatever face was measured, and the conduction offsets on 40, many of them derived from measured gaps. They were 0.91 and 0.93 eV off (root mean square). Half of the valence offsets were within 0.38 eV, but 19 missed by over 1 eV, and the worst by 3.9 eV. Sorted afterwards, those with a face that is said to be made neutral by a partly filled plane, or with a warning of a field, did no better than predicting no change, and those with a gap of over 6 eV were about 1.2 eV off. The work and the dipole are unchecked. About a fifth of the library was added after this comparison: most of its magnets, ordered alloys and semimetals, every crystal of over 24 atoms, and those with Pr, Nd or a noble gas.", "properties": {"valence offset": {"bar": "missed, with a mean error in a change of 0.92 eV, against a bar of 0.35 and 1.76 for predicting no change", "least_change_taken_as_resolved": "0.95 eV"}, "conduction offset": {"bar": "missed, with a mean error in a change of 0.70 eV, against a bar of 0.35 and 1.42 for predicting no change", "least_change_taken_as_resolved": "0.95 eV"}}}, "known_limit": "Our DFT code often warns that a k-mesh, which is shifted off Γ, lacks the crystal's symmetry. For 107 bulk crystals with that warning, the HSE06 gaps were within 0.1 eV of VASP's. Its effect on the slabs is untested.", "warnings": ["Nothing tests how far the two crystals would react in time, or whether this interface could be grown. Other faces, endings or oxygen contents can give very different values."], "caution": "Some of these results are doubtful; see the notes after them.", "substrate": {"formula": "Y2Ti2O7", "space_group": "Fd-3m", "lattice_lengths_A": [10.079, 10.079, 10.079], "face": "(100)", "cells_in_the_ending": 1, "outer_planes_before_relaxing": "O₂, YTi at 1.3 Å, O at 2.1 Å, O₃ at 2.5 Å (the cut goes through a plane of O₅, and leaves it partly filled, with O₂)", "on_the_relaxed_bare_face": "each element's outermost atom lies at a depth of 0.0 Å for O, 0.9 Å for Y and 0.9 Å for Ti", "hse06_gap_eV": 4.5, "r2scan_rvv10_gap_without_spin_orbit_coupling_eV": 3.29, "spin_orbit_coupling_included": true, "bare_ionisation_energy_eV": 8.94, "bare_electron_affinity_eV": 4.44}, "film": {"formula": "BaSe3", "space_group": "P-42_1m", "lattice_lengths_A": [7.308, 7.308, 4.229], "face": "(001)", "cells_in_the_ending": 1, "outer_planes_before_relaxing": "Se₂, Se at 1.3 Å, Ba₂ at 2.1 Å, Se at 2.8 Å (the cut goes through a plane of Se₄, and leaves it partly filled, with Se₂)", "on_the_relaxed_bare_face": "each element's outermost atom lies at a depth of 0.0 Å for Se and 2.0 Å for Ba", "note": "The lattice lengths are the unstrained crystal's, and the bare levels the strained film's.", "hse06_gap_eV": 1.86, "r2scan_rvv10_gap_without_spin_orbit_coupling_eV": 1.33, "spin_orbit_coupling_included": true, "bare_ionisation_energy_eV": 6.46, "bare_electron_affinity_eV": 4.61}, "fit": "1 cell of BaSe₃(001) on 1 of Y₂Ti₂O₇(100), with [100] along [011], in 50.8 Å² and 136 atoms; the film is strained by −2.5% and −2.5% in the plane and +2.1% along its normal", "values": {"valence_offset_eV": 2.2, "conduction_offset_eV": -0.45, "work_of_separation_J_per_m2": 1.0, "shortest_distance_across_A": 2.6, "interface_dipole_eV": -0.28, "alignment": "straddling (type I), with the lower conduction edge in BaSe₃ and the higher valence edge in BaSe₃"}, "standard_errors": {}, "definitions": {"valence_offset_eV": "The film's valence edge less the substrate's.", "conduction_offset_eV": "The film's conduction edge less the substrate's.", "work_of_separation_J_per_m2": "The energy to part the interface into two relaxed slabs, with the film still strained.", "shortest_distance_across_A": "The shortest distance between an atom of the substrate and one of the film.", "interface_dipole_eV": "How far joining raises the film's levels against the substrate's, from where a common vacuum level puts them."}, "search": ["the learned potential PET-MAD, with D3's dispersion, relaxed 48 placings of 2 pairs of endings, and has a work of separation of 1.10 J/m² for this one", "Y₂Ti₂O₇ ends, before relaxing and in one cell of its face, in O₂, YTi at 1.3 Å, O at 2.1 Å, O₃ at 2.5 Å (the cut goes through a plane of O₅, and leaves it partly filled, with O₂)", "BaSe₃ ends, before relaxing and in one cell of its face, in Se₂, Se at 1.3 Å, Ba₂ at 2.1 Å, Se at 2.8 Å (the cut goes through a plane of Se₄, and leaves it partly filled, with Se₂)"], "other_endings": ["in the same DFT with Y₂Ti₂O₇ ending in O, YTi at 1.3 Å, O at 2.1 Å, O₄ at 2.5 Å (the cut goes through a plane of O₅, and leaves it partly filled, with O), which ranks 0.08 J/m² behind: valence offset +0.79 eV, conduction offset −1.86 eV, dipole +0.10 eV and work of separation 0.79 J/m², with a bare ionisation energy of 7.15 eV for Y₂Ti₂O₇ and Ba–O nearest across (its joined cell's furthest atom, of O, moved 0.78 Å)"], "bonding": "shortest distance across 2.60 Å (Ba–O, the film's atom first); contacts within 1.17 times their covalent radii and 0.7 Å of both atoms' shortest: Ba–O 7.9 per nm² at 2.60–3.19 Å, Se–Ti 3.9 per nm² at 3.01–3.21 Å, Se–Y 7.9 per nm² at 3.13–3.46 Å, Ba–Ti 2.0 per nm² at 3.26 Å", "structure": {"cell_A": [[7.127, 0.0, 0.0], [0.0, 7.127, 0.0], [0.0, 0.0, 61.44]], "symbols": "O O Y Ti O O O O O Y Y Ti Ti O O O O O O O Y Y Ti Ti O O O O O O O Y Y Ti Ti O O O O O O O Y Y Ti Ti O O O O O O O Y Y Ti Ti O O O O O O O Y Y Ti Ti O O O O O O O Y Y Ti Ti O O O O O Y Ti O O Se Se Se Ba Ba Se Se Se Se Se Se Ba Ba Se Se Se Se Se Se Ba Ba Se Se Se Se Se Se Ba Ba Se Se Se Se Se Se Ba Ba Se Se Se Se Se Se Ba Ba Se Se Se", "substrate_atoms": 88, "positions_from_the_learned_potential_A": [[1.43, 5.57, 6.98], [1.44, 1.56, 6.98], [1.88, 3.56, 7.9], [1.34, 7.12, 7.89], [6.94, 0.0, 9.02], [0.25, 3.56, 9.23], [2.25, 1.29, 9.31], [2.25, 5.83, 9.31], [3.55, 3.56, 9.72], [0.09, 5.35, 10.4], [0.08, 1.78, 10.41], [3.37, 1.83, 10.58], [3.37, 5.29, 10.58], [3.6, 7.13, 11.35], [0.04, 7.13, 11.77], [5.12, 2.1, 11.54], [2.04, 5.02, 11.78], [5.12, 5.03, 11.54], [2.04, 2.11, 11.78], [0.02, 3.56, 12.3], [5.34, 0.0, 12.91], [1.76, 0.0, 13.02], [1.8, 3.56, 13.13], [5.43, 3.56, 12.89], [3.56, 3.56, 13.79], [3.56, -0.0, 14.25], [5.67, 5.02, 14.25], [1.46, 2.1, 14.25], [5.67, 2.1, 14.25], [1.46, 5.02, 14.25], [7.13, -0.0, 14.7], [3.56, 1.78, 15.51], [3.56, 5.35, 15.51], [-0.0, 5.35, 15.51], [-0.0, 1.78, 15.51], [-0.0, 3.56, 16.31], [3.56, 3.56, 16.77], [1.46, 5.67, 16.77], [5.67, 1.46, 16.77], [1.46, 1.46, 16.77], [5.67, 5.67, 16.77], [3.56, -0.0, 17.22], [1.78, 3.56, 18.03], [5.35, 3.56, 18.03], [5.35, -0.0, 18.03], [1.78, -0.0, 18.03], [0.0, 0.0, 18.83], [7.13, 3.56, 19.29], [2.1, 1.46, 19.29], [5.02, 5.67, 19.29], [2.1, 5.67, 19.29], [5.02, 1.46, 19.29], [3.56, 3.56, 19.74], [0.0, 5.35, 20.55], [0.0, 1.78, 20.55], [3.56, 1.78, 20.55], [3.56, 5.35, 20.55], [3.56, -0.0, 21.35], [0.0, 0.0, 21.8], [5.02, 2.1, 21.8], [2.1, 5.02, 21.8], [5.02, 5.02, 21.8], [2.1, 2.1, 21.8], [-0.0, 3.56, 22.26], [5.3, 7.12, 23.01], [1.8, 0.01, 23.1], [1.85, 3.58, 23.13], [5.37, 3.57, 22.94], [3.59, 3.56, 23.8], [3.6, 7.12, 24.29], [5.64, 5.04, 24.26], [1.55, 2.08, 24.47], [5.64, 2.07, 24.27], [1.54, 5.03, 24.45], [0.06, 7.13, 24.71], [3.62, 1.84, 25.61], [3.6, 5.31, 25.65], [6.96, 5.36, 25.48], [6.98, 1.78, 25.45], [7.09, 3.57, 26.14], [4.01, 3.56, 26.82], [5.79, 1.33, 26.77], [5.71, 5.79, 26.76], [3.44, 0.03, 26.98], [5.81, 3.51, 27.96], [4.88, 0.02, 28.04], [4.96, 5.68, 29.24], [4.95, 1.55, 29.17], [0.66, 2.38, 54.46], [5.06, 5.12, 54.46], [6.42, 3.75, 53.09], [2.85, 3.76, 52.47], [6.42, 0.19, 52.47], [2.85, 0.2, 51.6], [4.28, 1.62, 50.34], [1.44, 5.9, 50.35], [0.7, 2.35, 50.19], [5.01, 5.17, 50.19], [6.42, 3.76, 48.88], [2.86, 3.76, 48.12], [6.42, 0.2, 48.12], [2.86, 0.2, 47.36], [4.27, 1.58, 46.03], [1.45, 5.94, 46.03], [0.68, 2.36, 45.89], [5.04, 5.17, 45.89], [6.42, 3.76, 44.56], [2.86, 3.76, 43.8], [6.42, 0.2, 43.8], [2.86, 0.2, 43.04], [4.27, 1.58, 41.71], [1.45, 5.94, 41.71], [0.68, 2.36, 41.57], [5.04, 5.17, 41.57], [6.42, 3.76, 40.24], [2.86, 3.76, 39.48], [6.42, 0.2, 39.48], [2.86, 0.2, 38.72], [4.27, 1.58, 37.4], [1.45, 5.94, 37.4], [0.68, 2.36, 37.25], [5.04, 5.17, 37.25], [6.42, 3.76, 35.92], [2.86, 3.76, 35.17], [6.42, 0.2, 35.16], [2.85, 0.14, 34.46], [4.19, 1.65, 33.2], [1.49, 5.92, 33.06], [0.85, 2.41, 32.7], [4.99, 5.05, 32.97], [6.55, 3.91, 31.57], [3.19, 3.82, 30.42], [6.11, 0.24, 31.05], [1.72, 7.1, 29.45], [1.42, 2.0, 28.29], [1.35, 5.22, 28.05]], "relaxed_positions_A": [[1.43, 5.57, 6.98], [1.44, 1.56, 6.98], [1.88, 3.56, 7.9], [1.34, 7.12, 7.89], [6.94, 0.0, 9.02], [0.25, 3.56, 9.23], [2.25, 1.29, 9.31], [2.25, 5.83, 9.31], [3.55, 3.56, 9.72], [0.09, 5.35, 10.4], [0.08, 1.78, 10.41], [3.37, 1.83, 10.58], [3.37, 5.29, 10.58], [3.6, 7.13, 11.35], [0.04, 7.13, 11.77], [5.12, 2.1, 11.54], [2.04, 5.02, 11.78], [5.12, 5.03, 11.54], [2.04, 2.11, 11.78], [0.02, 3.56, 12.3], [5.34, 0.0, 12.91], [1.76, 0.0, 13.02], [1.8, 3.56, 13.13], [5.43, 3.56, 12.89], [3.56, 3.56, 13.79], [3.56, 0.0, 14.25], [5.67, 5.02, 14.25], [1.46, 2.1, 14.25], [5.67, 2.1, 14.25], [1.46, 5.02, 14.25], [7.13, 0.0, 14.7], [3.56, 1.78, 15.51], [3.56, 5.35, 15.51], [0.0, 5.35, 15.51], [0.0, 1.78, 15.51], [0.0, 3.56, 16.31], [3.56, 3.56, 16.77], [1.46, 5.67, 16.77], [5.67, 1.46, 16.77], [1.46, 1.46, 16.77], [5.67, 5.67, 16.77], [3.56, 0.0, 17.22], [1.78, 3.56, 18.03], [5.35, 3.56, 18.03], [5.35, 0.0, 18.03], [1.78, 0.0, 18.03], [0.0, 0.0, 18.83], [7.13, 3.56, 19.29], [2.1, 1.46, 19.29], [5.02, 5.67, 19.29], [2.1, 5.67, 19.29], [5.02, 1.46, 19.29], [3.56, 3.56, 19.74], [0.0, 5.35, 20.55], [0.0, 1.78, 20.55], [3.56, 1.78, 20.55], [3.56, 5.35, 20.55], [3.56, 0.0, 21.35], [0.0, 0.0, 21.8], [5.02, 2.1, 21.8], [2.1, 5.02, 21.8], [5.02, 5.02, 21.8], [2.1, 2.1, 21.8], [0.0, 3.56, 22.26], [5.31, 7.12, 23.03], [1.8, 0.01, 23.1], [1.84, 3.58, 23.15], [5.36, 3.57, 22.96], [3.59, 3.56, 23.78], [3.6, 7.12, 24.29], [5.64, 5.05, 24.26], [1.55, 2.09, 24.46], [5.64, 2.08, 24.26], [1.53, 5.03, 24.45], [0.06, 7.13, 24.71], [3.62, 1.82, 25.62], [3.6, 5.32, 25.66], [6.95, 5.36, 25.49], [6.97, 1.78, 25.47], [7.06, 3.57, 26.13], [4.03, 3.56, 26.79], [5.78, 1.32, 26.76], [5.71, 5.81, 26.75], [3.44, 0.03, 26.97], [5.78, 3.52, 27.98], [4.87, 0.01, 28.05], [4.95, 5.66, 29.21], [4.95, 1.55, 29.14], [0.65, 2.39, 54.47], [5.05, 5.12, 54.47], [6.41, 3.76, 53.1], [2.84, 3.77, 52.48], [6.41, 0.2, 52.48], [2.84, 0.21, 51.6], [4.27, 1.62, 50.35], [1.43, 5.9, 50.35], [0.69, 2.36, 50.2], [5.01, 5.17, 50.19], [6.42, 3.77, 48.88], [2.85, 3.76, 48.13], [6.41, 0.2, 48.12], [2.85, 0.2, 47.36], [4.26, 1.59, 46.04], [1.44, 5.94, 46.04], [0.67, 2.36, 45.89], [5.03, 5.17, 45.89], [6.42, 3.77, 44.56], [2.85, 3.76, 43.81], [6.41, 0.2, 43.81], [2.85, 0.2, 43.05], [4.26, 1.59, 41.72], [1.44, 5.94, 41.72], [0.67, 2.36, 41.58], [5.03, 5.17, 41.57], [6.42, 3.77, 40.25], [2.85, 3.76, 39.49], [6.41, 0.2, 39.49], [2.85, 0.2, 38.73], [4.26, 1.59, 37.4], [1.44, 5.94, 37.4], [0.67, 2.36, 37.26], [5.03, 5.17, 37.26], [6.42, 3.77, 35.93], [2.85, 3.76, 35.17], [6.41, 0.2, 35.17], [2.83, 0.16, 34.48], [4.19, 1.64, 33.21], [1.49, 5.95, 33.06], [0.81, 2.42, 32.71], [4.99, 5.07, 32.98], [6.5, 3.89, 31.56], [3.14, 3.8, 30.52], [6.11, 0.23, 31.06], [1.74, 7.11, 29.43], [1.39, 2.02, 28.27], [1.36, 5.2, 28.07]], "largest_force_eV_per_A": 0.031}, "notes_on_the_results": {"warnings": ["Y₂Ti₂O₇'s bare levels, and so the dipole, are those of its partly filled plane, and may be far from a real surface's. So may the line-up, where the crystals hardly bond.", "BaSe₃'s bare levels, and so the dipole, are those of its partly filled plane, and may be far from a real surface's. So may the line-up, where the crystals hardly bond.", "The joined cell has rearranged, moving an atom of Se in BaSe₃ by 2.9 Å, and another search could end elsewhere."]}, "run_times": ["structure search with the learned potential PET-MAD and D3 (136 atoms): 628 s on 16 vCPUs (AMD EPYC).", "r²SCAN+rVV10 potentials and edges of a bulk crystal in our DFT code, 2 runs (8 to 22 atoms): 6 to 8 s each on 16 vCPUs (AMD EPYC).", "HSE06 band edges of a bulk crystal in our DFT code (22 atoms): 8 s on 60 vCPUs (AMD EPYC).", "HSE06 band edges of a bulk crystal in our DFT code (8 atoms): 23 s on 16 vCPUs (AMD EPYC).", "r²SCAN+rVV10 relaxation of a slab in our DFT code, 5 runs (48 to 136 atoms): 39 to 310 s each on 16 vCPUs (AMD EPYC, Intel Xeon).", "r²SCAN+rVV10 single point of a slab in our DFT code, 5 runs (48 to 136 atoms): 99 to 702 s each on 16 vCPUs (Intel Xeon)."]}